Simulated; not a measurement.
{"formula": "Fr2(HF2)F2", "space_group": "P4/mmm", "property": "effective masses", "method": {"name": "r²SCAN without spin–orbit coupling or phonons, as the bare bands' conductivity masses, averaged over each edge's carriers at 300 K", "program": "The DFT code and BoltzTraP2 26.3.1"}, "notes": ["A carrier's mass is the harmonic mean over directions.", "The distance to the next band is the least at one k-point, among the states within 0.1 eV of the edge.", "The masses are averaged over magnetic domains.", "Spin–orbit coupling on its heavy atoms can change the masses markedly.", "The moments are held in their order, which a real crystal may have lost at 300 K. Another order, even of nearly the same energy, can halve or double a heavy mass.", "Values are capped at 50 mₑ. A heavier mass is only rough, and the interpolation's noise can make it far too light.", "The remaining notes are on the crystal's structure and ground state.", "Nearly all the compounds of Fr from which the hull is built are copies of like elements' compounds, so a missing competing phase is likelier than usual.", "Where the moments lie on non-metals, the gap in r²SCAN can be far narrower than a hybrid functional's.", "With spin–orbit coupling a gap in r²SCAN is usually too narrow, so it needn't be nearer the real one than the gap without.", "r²SCAN can choose the wrong magnetic order, or give one to a crystal that really has none."], "caution": "Some of these results are doubtful; see the notes after them.", "values": {"electron_mass_mₑ": "over 50", "electron_masses_by_direction_mₑ": {"in the ab plane": "over 50", "along c": "over 50"}, "electron_density_of_states_mass_mₑ": 30, "effective_density_of_conduction_states_at_300_K_per_cm3": 4.2e+21, "distance_to_the_next_conduction_band_of_its_spin_eV": 4.19, "hole_mass_mₑ": 29, "hole_masses_by_direction_mₑ": {"in the ab plane": 23, "along c": "over 50"}, "hole_density_of_states_mass_mₑ": 14, "effective_density_of_valence_states_at_300_K_per_cm3": 1.3e+21, "distance_to_the_next_valence_band_of_its_spin_eV": 0.0}, "structure": {"cell": {"a": 4.367, "c": 8.246}, "sites": [["Fr", "1a", 0, 0, 0], ["Fr", "1d", 0.5, 0.5, 0.5], ["H", "1b", 0, 0, 0.5], ["F", "2g", 0, 0, 0.3634], ["F", "2h", 0.5, 0.5, 0.1199]], "relaxed_in": "r²SCAN", "starting_structure": "a guess, made by putting other elements into another crystal's structure, with its cell estimated from like compounds, by learned potentials and a fit to DFT's volumes"}, "ground_state": {"method": "r²SCAN", "program": "dft", "energy_above_hull_meV_per_atom": 18, "magnetic_order": "antiferromagnetic"}, "notes_on_the_results": {"notes": ["Electrons: 710 mₑ in the ab plane and 280 along c, with a harmonic mean of 460. Their density-of-states mass, with all bands and valleys, is 30.3 mₑ. At the edge's own wavevector, the next band of its spin lies 4.80 eV higher. Among the states within 0.1 eV of the edge, that vertical distance falls to about 4.19 eV.", "Holes: 23.3 mₑ in the ab plane and 62 along c, with a harmonic mean of 29.4. Their density-of-states mass, with all bands and valleys, is 13.7 mₑ. At the edge's own wavevector, the next band of its spin lies 0.10 eV lower. Among the states within 0.1 eV of the edge, that vertical distance falls to zero.", "The gap of these bands, 2.45 eV, is well under HSE06's, 4.30, so their edges may be other states than the real ones, or have other shapes.", "The magnetic cell is twice as large as the crystal's primitive cell. That folds the bands, so the next band can be the same one, brought from another wavevector.", "A check of the slopes at some points suggests that the interpolation makes the holes about 9% too heavy.", "The remaining notes are on the crystal's structure and ground state.", "The crystal's relaxation began in space group P2/m with 7 atoms in the primitive cell, and ended within 0.03 Å of the higher symmetry of space group P4/mmm."], "on_the_method": {"known_error": "We have no test on magnets or on bands as narrow as its electrons' and holes', whose masses depend strongly on the functional, and whose real carriers often hop as small polarons."}}, "run_times": {"this_property": ["r²SCAN single point with band energies, 5 runs (14 atoms, 144 k-points, spin-polarised): from 28 s (bands at 99 k-points) to 1.8 min (bands at 320 k-points) on 16 vCPUs, summing to 5.0 min.", "BoltzTraP2, band interpolation and Boltzmann transport (14 atoms, 14 bands, 123 irreducible k-points): 6 s on 4 vCPUs (AMD EPYC).", "Together these used 80 vCPU-minutes."]}}